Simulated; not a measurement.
{"film": "amorphous Ga₂O₃", "defect": "one added F", "series": "Added F atoms in amorphous Ga₂O₃, from site to site", "method": "Plane-wave PAW DFT in our DFT code, at the one k-point (¼, ¼, ¼) and at the film's own fixed lattice. r²SCAN found the structures, with the middle of a smooth cutoff at 330 eV in the searches and then at 540 eV. HSE06, DD-PBE0 and HISS are single points at those structures, at 510 eV. DD-PBE0 has 1/ε∞ = 0.307 of exact exchange, by the film's calculated ε∞, and HISS is a double range-separated hybrid. An even number of electrons was relaxed without spin, and then tested for a lower magnetic state in r²SCAN, but not in the hybrids. \"HSE06, relaxed\" is no single point, but has each structure converged again in HSE06. At each charge DFT relaxed starting structures about the site. Where a first round of those gave a form of the wanted sort, with an even number of electrons, a learned potential proposed more. The lowest form of that sort was taken, which needn't be the lowest in the cell. Where hops were searched, it then settled, step by step, into any lower minimum that it reaches with its charge kept, either over less than 0.2 eV or, if that minimum is no hop away, by a way no higher than its lowest hop. The film wasn't annealed about it. Only the ion F⁻ was searched, between the film's atoms or in the place of an O that it pushes out. The first starts lay within about 3.5 Å of the chosen O, and were followed wherever they relaxed to. A hop moves the defect by over 1.5 Å, or changes which anions are bonded to each other. It keeps its charge all the way, and in r²SCAN has a barrier back of at least 0.15 eV. Ways on which the charge leaves for a band weren't aimed at, and don't count. A move of under 2.5 Å counts only if the ion both loses a metal and gains one. Changing places with an O was hardly searched. A hop may only cross the void that it's in, and leaving that can take several times as much, so the lowest doesn't show how mobile it is. A hop's barrier is r²SCAN's highest saddle over the start, with no zero-point energy or correction for images. Where it has several, those within 0.1 eV of that one were tested too, and some lower ones, as where its prefactor is large. Its rate adds the waiting time over any of them that lengthens the wait by a quarter or more in some method. An untested one may still be the slowest. A rate is along that one way, and counts no time in any minimum but the start. A hop's end may fall further. A single hop may be undone, so these aren't the activation energies of diffusion. Climbing-image nudged elastic bands (NEBs) ran towards the likeliest neighbouring minima. A saddle was sought at each hump, and any that converged was relaxed down both sides, until saddles, or NEBs with no hump, joined the two ends, or a few rounds had run. The lowest hops found are given, with each sort of end in turn. Rates are from harmonic transition-state theory with quantum modes and no thermal expansion, times Skodje and Truhlar's tunnelling factor for a parabolic barrier. A prefactor is one saddle's rate divided by exp(−barrier/kT), so it includes the zero-point energy, which the barrier leaves out. Every method's rate has r²SCAN's prefactor, in which any other mode within 15 cm⁻¹ of zero counts as 15. The modes are the whole cell's, at the lower cutoff. Structures and charges are r²SCAN's. A way that was still unjoined after a few rounds of NEBs was dropped, unless those put it under every joined hop, in which case more were run. In, Ga and Zn count as bonded to O, F or N within 2.65, 2.35 and 2.5 Å, and to Cl within 0.35 more. Two anions are bonded within 2.1 Å, or 2.3 with Cl. A metal's count of O leaves out an added O₂. Its bond to O is broken or made if it passes that length by 0.15 Å on both sides.", "film's_making": "The film is modelled by 8 cubic, periodic and stoichiometric cells of 180 atoms, with no surface and no hydrogen of their own. A learned potential cooled each from a melt, at 10 K/ps from 1,900 to 700 K, at no pressure. r²SCAN relaxed the cells to zero pressure, though a cube keeps a shear stress of about 1 GPa, and aged them: it put a vacancy (neutral, and +2) or a proton at each O, or a hydride beside each metal atom, relaxed, undid that and relaxed again, and kept any form that was over 0.04 eV lower with no O–O or metal–metal bond. A wider search can still find lower ones. A sputtered or ALD film isn't made so, and its structure may differ.", "known_errors": "At 14 sites of seven such defects in two compositions, r²SCAN's search was repeated with about twice the starts and paths. Two, of F and Cl in an O's place, found lower starts and hadn't ended. Of the others' 14 lowest barriers, eight stayed within 0.05 eV, and six fell, by 3 to 23%, so a lower hop is often missed. Converged again in cells four times as large, in r²SCAN at the lower cutoff, 13 barriers moved by 0.06 eV (root mean square; 4% of their mean), and one of them by about 20%. Another, which moves 26 atoms, didn't converge there. At the same structures, 94 r²SCAN barriers, none of them O₂'s, differed in VASP by 0.05 eV (root mean square; 4% of their mean), and the oxide ion's by 9%. Against the RPA at the same structures, 131 barriers of F, Cl, N₂ and the oxide ion differed by 8% in r²SCAN, 4% in HSE06, 5% in DD-PBE0 and 14% in HISS (root mean squares, over their mean of 1.3 eV). These defects' prefactors weren't tested, and nor was the harmonic approximation.", "lab_check": "We know of no measured barrier or rate that is surely this defect's, so these values are unchecked.", "cell": {"atoms": "Ga72 O108", "side_Å": 12.87, "film's_density_g/cm³": 5.26}, "site": "cell 5, site 112, an O that was chosen at random, apart from its cell's others", "charges": [{"charge": "−1", "start": {"it_is": "a fluoride ion", "its_anions": [{"atom": "F", "its_metals_(and_how_many_O_each_has)": "Ga at 2.01 Å (4 O), Ga at 2.02 Å (4 O)", "Bader_charge_e": -0.8}]}, "search": "21 relaxations at neighbouring places, 21 NEBs and 18 saddles, some of which may be the same", "hops": [{"hop": "F moves to another place", "its_move_Å": 4.44, "its_metals": {"kept": "none", "lost": "Ga2", "gained": "Ga2"}, "saddles_on_the_way": 2, "film's_change": {"furthest_move": "F by 4.44 Å", "move_over_0.5_Å": "1 F and 1 O"}, "saddle": {"its_unstable_mode_moves_most": "F", "its_anions": [{"atom": "F", "its_metals_(and_how_many_O_each_has)": "Ga at 1.92 Å (4 O), Ga at 2.11 Å (4 O)", "Bader_charge_e": -0.8}], "atoms_within_3.5_Å_of_the_moving_F_xyz": "F 0.00 0.00 0.00; Ga -0.38 -1.88 -0.13; Ga -1.90 0.58 -0.69; O -2.08 -1.17 -0.33; O -0.76 1.70 -1.57; O 0.53 -2.07 1.48; O 2.75 -0.20 0.46; O 1.44 2.56 0.35; O 0.65 -2.48 -1.54; Ga 0.73 2.73 -1.40; O -1.62 0.70 2.71; Ga 2.33 -1.61 1.67; O -3.12 1.37 0.45; Ga 3.00 1.54 0.69", "imaginary_wavenumber_cm⁻¹": 88}, "end": {"it_is": "a fluoride ion", "its_anions": [{"atom": "F", "its_metals_(and_how_many_O_each_has)": "Ga at 1.97 Å (4 O), Ga at 2.01 Å (4 O)", "Bader_charge_e": -0.79}]}, "end_over_the_start_eV": {"r²SCAN": 0.82, "HSE06": 0.77, "DD-PBE0": 0.76, "HISS": 0.75, "HSE06, relaxed": 0.77}, "barrier_eV": {"r²SCAN": 1.01, "HSE06": 0.96, "DD-PBE0": 0.92, "HISS": 0.89, "HSE06, relaxed": 0.97}, "barrier's_range_across_methods": {"eV": 0.13, "percent_of_their_mean": 13}, "zero-point_change_eV": 0.03, "rates": {"100 °C": {"prefactor_THz": 2.5, "log10_of_the_rate_per_second": {"r²SCAN": -1.3, "HSE06": -0.6, "DD-PBE0": -0.1, "HISS": 0.4, "HSE06, relaxed": -0.7}, "range_in_decades": 1.7}, "250 °C": {"prefactor_THz": 3.1, "log10_of_the_rate_per_second": {"r²SCAN": 2.7, "HSE06": 3.2, "DD-PBE0": 3.6, "HISS": 4.0, "HSE06, relaxed": 3.2}, "range_in_decades": 1.2}, "400 °C": {"prefactor_THz": 3.4, "log10_of_the_rate_per_second": {"r²SCAN": 5.0, "HSE06": 5.4, "DD-PBE0": 5.6, "HISS": 5.9, "HSE06, relaxed": 5.3}, "range_in_decades": 1.0}}}, {"hop": "F moves to another place", "its_move_Å": 3.07, "its_metals": {"kept": "Ga", "lost": "Ga", "gained": "Ga2"}, "saddles_on_the_way": 1, "film's_change": {"furthest_move": "F by 3.07 Å", "move_over_0.5_Å": "1 F, 5 O and 1 Ga", "bonds_broken": "3 Ga–O", "bonds_made": "2 Ga–O"}, "saddle": {"its_unstable_mode_moves_most": "F", "its_anions": [{"atom": "F", "its_metals_(and_how_many_O_each_has)": "Ga at 1.92 Å (4 O), Ga at 1.98 Å (4 O)", "Bader_charge_e": -0.78}], "atoms_within_3.5_Å_of_the_moving_F_xyz": "F 0.00 0.00 0.00; Ga 1.27 -0.55 1.34; Ga -0.92 1.59 0.72; O 0.42 1.14 2.04; O -0.31 -1.75 -1.72; O -1.96 1.47 -0.86; O 1.94 -1.90 0.07; O 1.83 0.25 -2.37; Ga 0.25 -0.55 -2.95; Ga -1.81 -2.35 -0.82; O 0.07 2.89 -1.37; Ga 1.57 2.05 -1.92; O -3.03 -1.15 -0.07; O -2.42 1.20 1.91; O 0.88 -1.75 2.73; O 2.94 0.26 1.74", "imaginary_wavenumber_cm⁻¹": 84}, "end": {"it_is": "a fluoride ion", "its_anions": [{"atom": "F", "its_metals_(and_how_many_O_each_has)": "Ga at 1.99 Å (4 O), Ga at 2.03 Å (4 O), Ga at 2.32 Å (4 O)", "Bader_charge_e": -0.8}]}, "end_over_the_start_eV": {"r²SCAN": 1.18, "HSE06": 1.31, "DD-PBE0": 1.4, "HISS": 1.61, "HSE06, relaxed": 1.31}, "barrier_eV": {"r²SCAN": 1.85, "HSE06": 1.95, "DD-PBE0": 2.02, "HISS": 2.25, "HSE06, relaxed": 1.95}, "barrier's_range_across_methods": {"eV": 0.4, "percent_of_their_mean": 20}, "zero-point_change_eV": -0.07, "rates": {"100 °C": {"prefactor_THz": 240.0, "log10_of_the_rate_per_second": {"r²SCAN": -10.6, "HSE06": -11.9, "DD-PBE0": -13.0, "HISS": -16.0, "HSE06, relaxed": -11.9}, "range_in_decades": 5.4}, "250 °C": {"prefactor_THz": 190.0, "log10_of_the_rate_per_second": {"r²SCAN": -3.5, "HSE06": -4.5, "DD-PBE0": -5.2, "HISS": -7.4, "HSE06, relaxed": -4.5}, "range_in_decades": 3.9}, "400 °C": {"prefactor_THz": 170.0, "log10_of_the_rate_per_second": {"r²SCAN": 0.4, "HSE06": -0.3, "DD-PBE0": -0.9, "HISS": -2.6, "HSE06, relaxed": -0.4}, "range_in_decades": 3.0}}}], "barriers_of_the_other_hops_that_were_found,_in_r²SCAN_at_the_lower_cutoff_eV": [1.99, 2.12, 2.49]}], "note_on_the_runs": "A run of rough relaxations has up to four, with the time of all and the steps of the longest.", "run_times": ["rough r²SCAN relaxations of a search, in our DFT code, 6 runs (181 atoms): 172 to 1,704 s each on 4 vCPUs (AMD EPYC, Intel Xeon).", "rough r²SCAN bands, with their saddles and descents, in our DFT code, 21 runs (181 atoms): 331 to 7,333 s each on 4 vCPUs (AMD EPYC, Intel Xeon).", "r²SCAN saddle search and single point, in our DFT code, 2 runs (181 atoms): 306 to 351 s each on 8 vCPUs (AMD EPYC, Intel Xeon).", "single points in HSE06, DD-PBE0, HISS, with the search for lower states, in our DFT code, 4 runs (181 atoms): 38 to 46 s each on one H100.", "HSE06 saddle search and single point, in our DFT code, 2 runs (181 atoms): 29 s each on one H100.", "r²SCAN relaxation and single point, in our DFT code, 2 runs (181 atoms): 530 to 997 s each on 8 vCPUs (Intel Xeon).", "HSE06 relaxation and single point, in our DFT code, 2 runs (181 atoms): 21 to 23 s each on one H100.", "the whole cell's rough r²SCAN force constants, by finite differences, in our DFT code, 3 runs (181 atoms): 223 to 253 s each on one H100."]}